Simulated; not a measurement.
{"material": "P2₁/m Ta₂Se₃(10-1) on Pmc2₁ AlGaN₂(010) [wurtzite (10-10)]", "family": "metals on semiconductors and insulators", "design": {"substrate": "AlGaN2", "film": "Ta2Se3", "fit": 1}, "method": "One abrupt interface between two stoichiometric slabs in vacuum, at 0 K, with the film strained to the substrate. Indices are on the axes of each space group's standard setting. Each crystal was relaxed beforehand in r²SCAN+rVV10 in VASP. The learned potential PET-MAD ranked its faces and endings, and with D3 chose the arrangement, and but for magnetic metals and some other magnets set the film's thinning and inner displacements and each slab's far face, which DFT holds as they are. r²SCAN+rVV10 in our DFT code (PAW, 480 eV, dipole correction) relaxed up to 6 Å on each side of the interface, and the same atoms of each slab alone, for up to three pairs of endings. The values are those of the pair with the highest work of separation less the cost of its two cuts, which is the potential's less what the bare slabs gain in DFT. Band edges are those of the unstrained bulk crystals in HSE06, plus any spin–orbit shift from r²SCAN in VASP, lined up by the atoms' potentials in each slab's middle, and followed to the interface along any field there.", "check_against_measurements": {"summary": "The barriers were compared with published measurements on 249 pairs, whatever face was measured and with a pair's two barriers related by its measured gap, and were 0.45 eV off for electrons and 0.53 for holes (root mean square), with the largest misses on wide gaps. Their differences between two substrates under one metal beat predicting none, though for electrons only narrowly without the gaps of over 5 eV, but those between two metals on one substrate didn't: they were 0.44 eV off against 0.38, though 70% of those measured at 0.2 eV or more had the right sign. The works were compared with those of 62 pairs, mostly from liquid drops on ceramics or glass and then raised by 28% (the median by which the solid metals' calculated surface energies exceed their liquids' measured surface tensions), and were 0.76 J/m² too high on average, most of all on nitrides, SiC and diamond, and their differences were worse than predicting none (1.04 against 0.54 J/m²). The dipole is unchecked. Where two metals' barriers were calculated to differ by 0.65 eV or more, the measured difference was typically a third of that, so a ranking of metals is the calculation's, and may not hold in real contacts. The 25 electron barriers that were calculated at 0.6 eV or less, with 1.5 eV or more for holes, were 0.5 eV too low on average. About a fifth of the library was added after this comparison: most of its magnets, ordered alloys and semimetals, every crystal of over 24 atoms, and those with Pr, Nd or a noble gas. Eleven electron barriers with those metals, seven of them Cr's, were then 0.77 eV off, or 0.43 without Cr on BN, which was 2.2 eV too low. Three more were stopped unfinished.", "properties": {"electron barrier": {"bar": "missed, with an error in a change of substrate of 0.63 eV, against a bar of 0.40 and 1.31 for predicting no change", "least_change_taken_as_resolved": "0.65 eV"}, "hole barrier": {"bar": "missed, with an error in a change of substrate of 0.80 eV, against a bar of 0.40 and 1.71 for predicting no change", "least_change_taken_as_resolved": "0.8 eV"}}, "failed": {"a barrier's change between two metals on one substrate": "an error of 0.44 eV, against a bar of 0.40 and 0.38 for predicting no change", "work of separation": "an error in a change of 1.04 J/m², against a bar of 0.45 and 0.54 for predicting no change"}}, "known_limit": "Against measurements of liquid metals on crystals with a gap, this method's works of separation did worse than predicting no change. They are those of ideal, clean faces, and can be many times the measured ones, above all on diamond, SiC and nitrides.", "warnings": ["Under this face, AlGaN₂'s ordered cell has planes with unlike shares of Ga and Al, where a random alloy's are alike. So its bare levels and the values belong to this ordering and ending, and needn't be the alloy's.", "AlGaN₂ is a small ordered cell, which stands for a crystal whose mixed atoms are usually disordered. Its gap and band edges may differ from a random one's by a few tenths of an eV.", "Nothing tests how far the two crystals would react in time, or whether this interface could be grown. Other faces, endings or oxygen contents can give very different values."], "substrate": {"formula": "AlGaN2", "space_group": "Pmc2_1", "lattice_lengths_A": [3.141, 5.435, 5.088], "face": "(010)", "cells_in_the_ending": 1, "outer_planes_before_relaxing": "GaN, AlN at 0.9 Å, AlN at 2.7 Å", "on_the_relaxed_bare_face": "each element's outermost atom lies at a depth of 0.0 Å for N, 0.2 Å for Ga and 0.8 Å for Al", "hse06_gap_eV": 4.39, "r2scan_rvv10_gap_without_spin_orbit_coupling_eV": 3.55, "spin_orbit_coupling_included": true, "bare_ionisation_energy_eV": 6.84, "bare_electron_affinity_eV": 2.45}, "film": {"formula": "Ta2Se3", "space_group": "P2_1/m", "lattice_lengths_A": [6.552, 3.415, 9.216], "face": "(10-1)", "cells_in_the_ending": 1, "outer_planes_before_relaxing": "Se₂, Se at 0.5 Å, Ta at 0.8 Å, Ta₂ at 1.8 Å", "on_the_relaxed_bare_face": "each element's outermost atom lies at a depth of 0.0 Å for Se and 1.0 Å for Ta", "note": "The lattice lengths are the unstrained crystal's, and the bare levels the strained film's.", "bare_work_function_eV": 4.63}, "fit": "3 cells of Ta₂Se₃(10-1) on 6 of AlGaN₂(010), with [101] along [100], in 95.9 Å² and 252 atoms; the film is strained by −0.7% and −4.9% in the plane and +2.7% along its normal", "values": {"electron_barrier_eV": 2.35, "hole_barrier_eV": 2.04, "work_of_separation_J_per_m2": 0.53, "shortest_distance_across_A": 2.83, "interface_dipole_eV": -0.16}, "standard_errors": {}, "definitions": {"electron_barrier_eV": "The substrate's conduction edge less the Fermi level.", "hole_barrier_eV": "The Fermi level less the substrate's valence edge.", "work_of_separation_J_per_m2": "The energy to part the interface into two relaxed slabs, with the film still strained.", "shortest_distance_across_A": "The shortest distance between an atom of the substrate and one of the film.", "interface_dipole_eV": "How far joining raises the film's levels against the substrate's, from where a common vacuum level puts them."}, "search": ["the learned potential PET-MAD, with D3's dispersion, relaxed 32 placings, and has a work of separation of 0.66 J/m² for this one", "AlGaN₂ ends, before relaxing and in one cell of its face, in GaN, AlN at 0.9 Å, AlN at 2.7 Å", "Ta₂Se₃ ends, before relaxing and in one cell of its face, in Se₂, Se at 0.5 Å, Ta at 0.8 Å, Ta₂ at 1.8 Å", "AlGaN₂'s indices are on its ordered cell's axes, and its (010) is the (10-10) face of its parent wurtzite"], "other_endings": [], "bonding": "shortest distance across 2.83 Å (Se–Ga, the film's atom first); contacts within 1.17 times their covalent radii and 0.7 Å of both atoms' shortest: none", "structure": {"cell_A": [[9.424, 0.0, 0.0], [0.0, 10.175, 0.0], [0.0, 0.0, 44.8]], "symbols": "Ga N Al N N Al N Ga Ga N Al N N Al N Ga Ga N Al N N Al N Ga Ga N Al N N Al N Ga Ga N Al N N Al N Ga Ga N Al N N Al N Ga Ga N Al N N Al N Ga Ga N Al N N Al N Ga Ga N Al N N Al N Ga Ga N Al N N Al N Ga Ga N Al N N Al N Ga Ga N Al N N Al N Ga Ga N Al N N Al N Ga Ga N Al N N Al N Ga Ga N Al N N Al N Ga Ga N Al N N Al N Ga Ga N Al N N Al N Ga Ga N Al N N Al N Ga Ga N Al N N Al N Ga Ga N Al N N Al N Ga Ga N Al N N Al N Ga Ga N Al N N Al N Ga Ga N Al N N Al N Ga Ga N Al N N Al N Ga Se Se Se Ta Ta Ta Ta Se Se Se Se Se Se Ta Ta Ta Ta Se Se Se Se Se Se Ta Ta Ta Ta Se Se Se Se Se Se Ta Ta Ta Ta Se Se Se Se Se Se Ta Ta Ta Ta Se Se Se Se Se Se Ta Ta Ta Ta Se Se Se", "substrate_atoms": 192, "positions_from_the_learned_potential_A": [[9.42, 0.17, 6.74], [0.0, 1.96, 6.52], [1.57, 2.53, 7.29], [1.57, 4.42, 7.39], [1.57, 1.89, 9.13], [1.57, 0.01, 9.21], [9.42, 4.5, 10.04], [9.42, 2.53, 10.06], [0.0, 0.0, 11.9], [0.0, 1.96, 11.92], [1.57, 2.54, 12.8], [1.57, 4.43, 12.83], [1.57, 1.89, 14.56], [1.57, 0.0, 14.6], [0.0, 4.51, 15.47], [0.0, 2.55, 15.5], [0.0, 0.0, 17.33], [0.0, 1.96, 17.36], [1.57, 2.54, 18.23], [1.57, 4.43, 18.27], [1.57, 1.89, 20.0], [1.57, 0.0, 20.03], [0.0, 4.51, 20.91], [0.0, 2.55, 20.93], [9.42, 10.17, 22.76], [9.42, 1.96, 22.78], [1.57, 2.56, 23.6], [1.54, 4.45, 23.72], [1.56, 1.86, 25.35], [1.55, 10.16, 25.51], [0.01, 4.4, 26.52], [9.42, 2.58, 26.1], [9.42, 5.26, 6.74], [0.0, 7.05, 6.52], [1.57, 7.62, 7.29], [1.57, 9.51, 7.39], [1.57, 6.98, 9.13], [1.57, 5.1, 9.21], [9.42, 9.59, 10.04], [9.42, 7.62, 10.06], [0.0, 5.09, 11.9], [0.0, 7.05, 11.92], [1.57, 7.63, 12.8], [1.57, 9.52, 12.83], [1.57, 6.98, 14.56], [1.57, 5.09, 14.6], [0.0, 9.6, 15.47], [0.0, 7.63, 15.5], [0.0, 5.09, 17.33], [0.0, 7.05, 17.36], [1.57, 7.63, 18.23], [1.57, 9.52, 18.27], [1.57, 6.98, 20.0], [1.57, 5.09, 20.03], [0.0, 9.6, 20.91], [0.0, 7.63, 20.93], [9.42, 5.09, 22.76], [9.42, 7.04, 22.79], [1.54, 7.63, 23.66], [1.54, 9.51, 23.71], [1.52, 6.98, 25.48], [1.56, 5.07, 25.56], [9.42, 9.74, 26.54], [0.0, 7.73, 26.51], [3.14, 0.17, 6.74], [3.14, 1.96, 6.52], [4.71, 2.53, 7.29], [4.71, 4.42, 7.39], [4.71, 1.89, 9.13], [4.71, 0.01, 9.21], [3.14, 4.5, 10.04], [3.14, 2.53, 10.06], [3.14, 0.0, 11.9], [3.14, 1.96, 11.92], [4.71, 2.54, 12.8], [4.71, 4.43, 12.83], [4.71, 1.89, 14.56], [4.71, 0.0, 14.6], [3.14, 4.51, 15.47], [3.14, 2.55, 15.5], [3.14, 0.0, 17.33], [3.14, 1.96, 17.36], [4.71, 2.54, 18.23], [4.71, 4.43, 18.27], [4.71, 1.89, 20.0], [4.71, 0.0, 20.03], [3.14, 4.51, 20.91], [3.14, 2.55, 20.93], [3.12, 10.16, 22.77], [3.14, 1.95, 22.79], [4.71, 2.55, 23.63], [4.72, 4.43, 23.65], [4.71, 1.88, 25.44], [4.73, 10.16, 25.47], [3.15, 4.47, 26.19], [3.11, 2.63, 26.19], [3.14, 5.26, 6.74], [3.14, 7.05, 6.52], [4.71, 7.62, 7.29], [4.71, 9.51, 7.39], [4.71, 6.98, 9.13], [4.71, 5.1, 9.21], [3.14, 9.59, 10.04], [3.14, 7.62, 10.06], [3.14, 5.09, 11.9], [3.14, 7.05, 11.92], [4.71, 7.63, 12.8], [4.71, 9.52, 12.83], [4.71, 6.98, 14.56], [4.71, 5.09, 14.6], [3.14, 9.6, 15.47], [3.14, 7.63, 15.5], [3.14, 5.09, 17.33], [3.14, 7.05, 17.36], [4.71, 7.63, 18.23], [4.71, 9.52, 18.27], [4.71, 6.98, 20.0], [4.71, 5.09, 20.03], [3.14, 9.6, 20.91], [3.14, 7.63, 20.93], [3.13, 5.08, 22.78], [3.12, 7.05, 22.8], [4.72, 7.64, 23.59], [4.72, 9.53, 23.66], [4.71, 6.94, 25.36], [4.71, 5.06, 25.46], [3.15, 9.58, 26.18], [3.15, 7.75, 26.08], [6.28, 0.17, 6.74], [6.28, 1.96, 6.52], [7.85, 2.53, 7.29], [7.85, 4.42, 7.39], [7.85, 1.89, 9.13], [7.85, 0.01, 9.21], [6.28, 4.5, 10.04], [6.28, 2.53, 10.06], [6.28, 0.0, 11.9], [6.28, 1.96, 11.92], [7.85, 2.54, 12.8], [7.85, 4.43, 12.83], [7.85, 1.89, 14.56], [7.85, 0.0, 14.6], [6.28, 4.51, 15.47], [6.28, 2.55, 15.5], [6.28, 0.0, 17.33], [6.28, 1.96, 17.36], [7.85, 2.54, 18.23], [7.85, 4.43, 18.27], [7.85, 1.89, 20.0], [7.85, 0.0, 20.03], [6.28, 4.51, 20.91], [6.28, 2.55, 20.93], [6.31, 10.16, 22.77], [6.28, 1.95, 22.79], [7.85, 2.56, 23.61], [7.89, 4.45, 23.73], [7.84, 1.87, 25.39], [7.86, 10.16, 25.54], [6.29, 4.52, 26.23], [6.28, 2.69, 26.14], [6.28, 5.26, 6.74], [6.28, 7.05, 6.52], [7.85, 7.62, 7.29], [7.85, 9.51, 7.39], [7.85, 6.98, 9.13], [7.85, 5.1, 9.21], [6.28, 9.59, 10.04], [6.28, 7.62, 10.06], [6.28, 5.09, 11.9], [6.28, 7.05, 11.92], [7.85, 7.63, 12.8], [7.85, 9.52, 12.83], [7.85, 6.98, 14.56], [7.85, 5.09, 14.6], [6.28, 9.6, 15.47], [6.28, 7.63, 15.5], [6.28, 5.09, 17.33], [6.28, 7.05, 17.36], [7.85, 7.63, 18.23], [7.85, 9.52, 18.27], [7.85, 6.98, 20.0], [7.85, 5.09, 20.03], [6.28, 9.6, 20.91], [6.28, 7.63, 20.93], [6.3, 5.08, 22.78], [6.31, 7.05, 22.8], [7.88, 7.63, 23.67], [7.89, 9.52, 23.72], [7.91, 6.98, 25.5], [7.89, 5.08, 25.56], [6.29, 9.55, 26.23], [6.26, 7.72, 26.11], [3.78, 0.4, 38.23], [0.74, 2.09, 38.28], [7.35, 0.4, 37.88], [5.55, 2.1, 37.32], [2.57, 2.09, 36.52], [0.17, 0.4, 36.42], [6.65, 0.4, 35.29], [4.78, 2.09, 34.92], [2.04, 0.4, 34.71], [8.54, 2.09, 34.57], [6.58, 0.42, 32.21], [3.5, 2.1, 32.11], [0.7, 0.42, 31.55], [8.32, 2.09, 31.06], [5.4, 2.03, 30.45], [3.0, 0.36, 30.33], [0.04, 0.22, 28.95], [7.66, 2.07, 28.61], [4.84, 0.38, 28.63], [1.94, 2.1, 28.51], [3.78, 3.79, 38.23], [0.74, 5.49, 38.28], [7.35, 3.79, 37.88], [5.55, 5.49, 37.32], [2.57, 5.48, 36.52], [0.17, 3.79, 36.42], [6.65, 3.79, 35.29], [4.78, 5.48, 34.92], [2.04, 3.79, 34.71], [8.54, 5.48, 34.57], [6.57, 3.75, 32.18], [3.52, 5.44, 32.19], [0.7, 3.76, 31.59], [8.34, 5.5, 31.35], [5.39, 5.53, 30.46], [2.97, 3.83, 30.33], [0.04, 3.96, 29.01], [7.53, 5.55, 28.89], [4.85, 3.79, 28.71], [1.96, 5.58, 28.64], [3.78, 7.18, 38.23], [0.74, 8.88, 38.28], [7.35, 7.18, 37.88], [5.55, 8.88, 37.32], [2.57, 8.88, 36.52], [0.17, 7.18, 36.42], [6.65, 7.18, 35.29], [4.78, 8.88, 34.92], [2.04, 7.18, 34.71], [8.54, 8.88, 34.57], [6.53, 7.18, 32.29], [3.5, 8.91, 32.19], [0.77, 7.17, 31.82], [8.36, 8.85, 31.36], [5.38, 8.87, 30.48], [3.03, 7.17, 30.41], [0.01, 7.17, 29.35], [7.52, 8.82, 28.94], [4.84, 7.19, 28.62], [1.97, 8.78, 28.7]], "relaxed_positions_A": [[9.42, 0.17, 6.74], [0.0, 1.96, 6.52], [1.57, 2.53, 7.29], [1.57, 4.42, 7.39], [1.57, 1.89, 9.13], [1.57, 0.01, 9.21], [9.42, 4.5, 10.04], [9.42, 2.53, 10.06], [0.0, 0.0, 11.9], [0.0, 1.96, 11.92], [1.57, 2.54, 12.8], [1.57, 4.43, 12.83], [1.57, 1.89, 14.56], [1.57, 0.0, 14.6], [0.0, 4.51, 15.47], [0.0, 2.55, 15.5], [0.0, 0.0, 17.33], [0.0, 1.96, 17.36], [1.57, 2.54, 18.23], [1.57, 4.43, 18.27], [1.57, 1.89, 20.0], [1.57, 0.0, 20.03], [0.0, 4.51, 20.91], [0.0, 2.55, 20.93], [9.42, 10.17, 22.77], [9.42, 1.96, 22.79], [1.57, 2.56, 23.62], [1.55, 4.45, 23.71], [1.56, 1.87, 25.39], [1.57, 10.17, 25.52], [0.0, 4.43, 26.41], [9.42, 2.62, 26.13], [9.42, 5.26, 6.74], [0.0, 7.05, 6.52], [1.57, 7.62, 7.29], [1.57, 9.51, 7.39], [1.57, 6.98, 9.13], [1.57, 5.1, 9.21], [9.42, 9.59, 10.04], [9.42, 7.62, 10.06], [0.0, 5.09, 11.9], [0.0, 7.05, 11.92], [1.57, 7.63, 12.8], [1.57, 9.52, 12.83], [1.57, 6.98, 14.56], [1.57, 5.09, 14.6], [0.0, 9.6, 15.47], [0.0, 7.63, 15.5], [0.0, 5.09, 17.33], [0.0, 7.05, 17.36], [1.57, 7.63, 18.23], [1.57, 9.52, 18.27], [1.57, 6.98, 20.0], [1.57, 5.09, 20.03], [0.0, 9.6, 20.91], [0.0, 7.63, 20.93], [9.42, 5.08, 22.77], [9.42, 7.05, 22.8], [1.56, 7.63, 23.64], [1.55, 9.52, 23.7], [1.54, 6.96, 25.46], [1.56, 5.05, 25.55], [9.42, 9.66, 26.41], [0.01, 7.82, 26.18], [3.14, 0.17, 6.74], [3.14, 1.96, 6.52], [4.71, 2.53, 7.29], [4.71, 4.42, 7.39], [4.71, 1.89, 9.13], [4.71, 0.01, 9.21], [3.14, 4.5, 10.04], [3.14, 2.53, 10.06], [3.14, 0.0, 11.9], [3.14, 1.96, 11.92], [4.71, 2.54, 12.8], [4.71, 4.43, 12.83], [4.71, 1.89, 14.56], [4.71, 0.0, 14.6], [3.14, 4.51, 15.47], [3.14, 2.55, 15.5], [3.14, 0.0, 17.33], [3.14, 1.96, 17.36], [4.71, 2.54, 18.23], [4.71, 4.43, 18.27], [4.71, 1.89, 20.0], [4.71, 0.0, 20.03], [3.14, 4.51, 20.91], [3.14, 2.55, 20.93], [3.13, 10.17, 22.78], [3.14, 1.96, 22.79], [4.71, 2.55, 23.65], [4.71, 4.43, 23.67], [4.71, 1.87, 25.46], [4.72, 10.15, 25.5], [3.14, 4.47, 26.23], [3.12, 2.63, 26.22], [3.14, 5.26, 6.74], [3.14, 7.05, 6.52], [4.71, 7.62, 7.29], [4.71, 9.51, 7.39], [4.71, 6.98, 9.13], [4.71, 5.1, 9.21], [3.14, 9.59, 10.04], [3.14, 7.62, 10.06], [3.14, 5.09, 11.9], [3.14, 7.05, 11.92], [4.71, 7.63, 12.8], [4.71, 9.52, 12.83], [4.71, 6.98, 14.56], [4.71, 5.09, 14.6], [3.14, 9.6, 15.47], [3.14, 7.63, 15.5], [3.14, 5.09, 17.33], [3.14, 7.05, 17.36], [4.71, 7.63, 18.23], [4.71, 9.52, 18.27], [4.71, 6.98, 20.0], [4.71, 5.09, 20.03], [3.14, 9.6, 20.91], [3.14, 7.63, 20.93], [3.13, 5.08, 22.78], [3.13, 7.04, 22.79], [4.71, 7.64, 23.62], [4.72, 9.53, 23.67], [4.7, 6.94, 25.4], [4.71, 5.05, 25.5], [3.15, 9.57, 26.21], [3.15, 7.75, 26.13], [6.28, 0.17, 6.74], [6.28, 1.96, 6.52], [7.85, 2.53, 7.29], [7.85, 4.42, 7.39], [7.85, 1.89, 9.13], [7.85, 0.01, 9.21], [6.28, 4.5, 10.04], [6.28, 2.53, 10.06], [6.28, 0.0, 11.9], [6.28, 1.96, 11.92], [7.85, 2.54, 12.8], [7.85, 4.43, 12.83], [7.85, 1.89, 14.56], [7.85, 0.0, 14.6], [6.28, 4.51, 15.47], [6.28, 2.55, 15.5], [6.28, 0.0, 17.33], [6.28, 1.96, 17.36], [7.85, 2.54, 18.23], [7.85, 4.43, 18.27], [7.85, 1.89, 20.0], [7.85, 0.0, 20.03], [6.28, 4.51, 20.91], [6.28, 2.55, 20.93], [6.29, 10.17, 22.77], [6.28, 1.96, 22.79], [7.85, 2.56, 23.63], [7.87, 4.44, 23.72], [7.84, 1.87, 25.42], [7.85, 10.16, 25.54], [6.29, 4.5, 26.25], [6.28, 2.67, 26.18], [6.28, 5.26, 6.74], [6.28, 7.05, 6.52], [7.85, 7.62, 7.29], [7.85, 9.51, 7.39], [7.85, 6.98, 9.13], [7.85, 5.1, 9.21], [6.28, 9.59, 10.04], [6.28, 7.62, 10.06], [6.28, 5.09, 11.9], [6.28, 7.05, 11.92], [7.85, 7.63, 12.8], [7.85, 9.52, 12.83], [7.85, 6.98, 14.56], [7.85, 5.09, 14.6], [6.28, 9.6, 15.47], [6.28, 7.63, 15.5], [6.28, 5.09, 17.33], [6.28, 7.05, 17.36], [7.85, 7.63, 18.23], [7.85, 9.52, 18.27], [7.85, 6.98, 20.0], [7.85, 5.09, 20.03], [6.28, 9.6, 20.91], [6.28, 7.63, 20.93], [6.29, 5.08, 22.78], [6.29, 7.04, 22.8], [7.85, 7.64, 23.65], [7.87, 9.52, 23.71], [7.88, 6.96, 25.49], [7.88, 5.06, 25.56], [6.28, 9.54, 26.24], [6.26, 7.72, 26.18], [3.8, 0.27, 38.51], [0.76, 1.97, 38.55], [7.37, 0.28, 38.16], [5.57, 1.97, 37.59], [2.59, 1.97, 36.8], [0.2, 0.27, 36.7], [6.67, 0.27, 35.57], [4.8, 1.97, 35.19], [2.06, 0.27, 34.99], [8.56, 1.97, 34.85], [6.55, 0.28, 32.47], [3.52, 1.96, 32.37], [0.74, 0.29, 31.97], [8.36, 1.97, 31.44], [5.41, 1.95, 30.7], [2.99, 0.3, 30.52], [0.02, 0.24, 29.46], [7.64, 1.96, 28.88], [4.81, 0.31, 28.78], [1.91, 1.97, 28.7], [3.8, 3.67, 38.51], [0.76, 5.36, 38.55], [7.37, 3.67, 38.16], [5.57, 5.37, 37.59], [2.59, 5.36, 36.8], [0.2, 3.66, 36.7], [6.67, 3.66, 35.57], [4.8, 5.36, 35.19], [2.06, 3.67, 34.99], [8.56, 5.36, 34.85], [6.54, 3.64, 32.47], [3.54, 5.32, 32.37], [0.74, 3.64, 31.98], [8.35, 5.36, 31.64], [5.4, 5.22, 30.64], [2.98, 3.65, 30.53], [0.02, 3.7, 29.47], [7.59, 5.36, 29.11], [4.8, 3.6, 28.81], [1.87, 5.41, 28.85], [3.8, 7.06, 38.51], [0.76, 8.75, 38.55], [7.37, 7.06, 38.16], [5.57, 8.76, 37.59], [2.59, 8.75, 36.8], [0.2, 7.06, 36.7], [6.67, 7.06, 35.57], [4.8, 8.75, 35.19], [2.06, 7.06, 34.99], [8.56, 8.75, 34.85], [6.51, 7.05, 32.47], [3.54, 8.77, 32.35], [0.76, 7.05, 32.14], [8.36, 8.74, 31.64], [5.41, 8.9, 30.65], [3.01, 7.02, 30.59], [0.01, 7.01, 29.7], [7.62, 8.73, 29.12], [4.88, 7.06, 28.88], [1.85, 8.67, 28.89]], "largest_force_eV_per_A": 0.036}, "run_times": ["structure search with the learned potential PET-MAD and D3 (252 atoms): 572 s on 16 vCPUs (AMD EPYC).", "r²SCAN+rVV10 potentials and edges of a bulk crystal in our DFT code (8 atoms): 5 s on 16 vCPUs (AMD EPYC).", "HSE06 band edges of a bulk crystal in our DFT code (8 atoms): 7 s on 16 vCPUs (AMD EPYC).", "r²SCAN+rVV10 relaxation of a slab in our DFT code, 4 runs (60 to 252 atoms): 101 to 2,742 s each on 16 vCPUs (AMD EPYC).", "r²SCAN+rVV10 single point of a slab in our DFT code (252 atoms): 575 s on 60 vCPUs (Intel Xeon).", "r²SCAN+rVV10 single point of a slab in our DFT code, 2 runs (60 to 192 atoms): 101 to 187 s each on 16 vCPUs (AMD EPYC)."]}